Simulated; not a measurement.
{"formula": "KVPS5", "space_group": "C2/m", "property": "magnetic ground state among collinear orders", "method": {"name": "r²SCAN+rVV10", "program": "dft", "known_error": "On insulators without a U in our tests, it told rightly whether a magnet has a net moment or is an antiferromagnet in 124 of 135, missed measured ordered moments by 0.4 μB on average, and gave an order to 9 of 22 that really have none. Its competing phases and elements may have used any of our builds. Put on one zero, their energies agreed within 0.13 meV per atom in nine of ten, but about one magnetic run in fifty ended in another state."}, "notes": ["The moments are spins alone, and a site's is that within a sphere whose radius is about 0.4 of its atom's shortest bond.", "A label such as S1 counts that element's sites, in the structure's order."], "caution": "Some of these results are doubtful; see the notes after them.", "structure": {"cell": {"a": 17.452, "b": 6.872, "c": 6.353, "beta": 98.47}, "sites": [["K", "4i", 0.2339, 0, 0.235], ["V", "4g", 0, 0.2116, 0], ["P", "4i", 0.3666, 0, 0.7901], ["S", "4i", 0.0627, 0, 0.8228], ["S", "4i", 0.2512, 0, 0.7432], ["S", "4i", 0.4176, 0, 0.106], ["S", "8j", 0.0851, 0.2603, 0.3295]], "relaxed_in": "r²SCAN+rVV10", "starting_structure": "a guess, made by putting other elements into another crystal's structure, and relaxing or resizing it with learned potentials"}, "values": {"magnetic_order": "ferromagnetic", "kind_of_order_is_decided_in_this_method": false, "net_moment_μB_per_formula_unit": 1.0, "magnetisation_T": 0.062, "site_moments_μB": {"V": 1.04, "S1": -0.12}, "list_of_orders": [{"order": "parallel spins", "energy_meV_per_magnetic_atom": 0}, {"order": "spins opposed in none of the V–V pairs at 2.91 Å, none at 3.96 Å, none at 6.35 Å and all at 8.74 Å", "energy_meV_per_magnetic_atom": 0.2}, {"order": "spins opposed in none of the V–V pairs at 2.91 Å, none at 3.96 Å, all at 6.35 Å and all at 8.74 Å", "energy_meV_per_magnetic_atom": 0.8}, {"order": "spins opposed in none of the V–V pairs at 2.91 Å, none at 3.96 Å, all at 6.35 Å and none at 8.74 Å", "energy_meV_per_magnetic_atom": 0.8}, {"order": "spins opposed in all of the V–V pairs at 2.91 Å, none at 3.96 Å, none at 6.35 Å and half at 8.74 Å (0.5 μB on V)", "energy_meV_per_magnetic_atom": 87}]}, "ground_state": {"method": "r²SCAN+rVV10", "program": "dft", "energy_above_hull_meV_per_atom": 0}, "notes_on_the_results": {"notes": ["By their coarse meshes of k-points, the list's energies can be several meV off.", "The magnetic order is undecided, since the lowest states are too close to rank with confidence. One of them has opposed spins and no net moment, and the values are for another.", "This is the lowest state found from 13 collinear starts. The list's distances and energies, per V, are from rougher runs with fewer k-points, on the structure relaxed from parallel spins. With the full k-points, and relaxed only where that promised a gain, the best other state lies 0.2 meV per V higher. The list leaves out further states, from +7.4 up.", "Calculated moments can open a gap as narrow as this crystal's in one that is really a metal, as r²SCAN's do in TaSe₂, though a real gap may also be wider."]}}